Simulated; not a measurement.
{"series": "Ordered monolayers: R = octadecyl; bare Cu(110); 5.58 molecules per nm²", "what_changes": "the head", "about": "These values are gathered from the members' own records, and the series may have further members that aren't given here. A pair of members is compared in the methods that have both. The methods disagree on it if two put it in opposite orders, each by more than any stated margin, and it's otherwise too close to tell if one is within that margin. Signs are counted likewise. A percentage is null where the mean size is within the margin. Agreement between methods doesn't show that they're right.", "quantities": [{"quantity": "the energy of the equation, per molecule, in eV", "methods_and_checks": ["Plane-wave PAW DFT in VASP 6.6.1, at 0 K with no vibrations. rev-vdW-DF2 relaxed the structures, and r²SCAN+rVV10, optB88-vdW and BEEF-vdW are single points on those. This slab is thin: in single points with six more planes, two layers bound about 0.05 eV (2 to 5%) more weakly, and their changes of work function were up to 0.1 eV more negative, which is a third of the smaller. These calculations missed our marks against measured monolayers, as their changes of work function are off by 69 to 87%, mostly too negative, and their energies are unchecked. A second, harder search of 55 random layers found a packing over 0.1 eV lower for 3 of them, by up to 0.3 eV (16%). It moved their changes of work function, which depend strongly on the packing, by about 0.14 eV (12%) on average, and by up to 1.6 eV."], "members": [{"member": "R–COOH → RCOO* + ½ H₂", "rev-vdW-DF2": -2.52, "r²SCAN+rVV10": -2.83, "optB88-vdW": -3.27, "BEEF-vdW": -1.81}, {"member": "R–NH₂ → RNH₂*", "rev-vdW-DF2": -2.12, "r²SCAN+rVV10": -2.28, "optB88-vdW": -2.78, "BEEF-vdW": -1.37}, {"member": "R–SH → RS* + ½ H₂", "rev-vdW-DF2": -2.83, "r²SCAN+rVV10": -3.1, "optB88-vdW": -3.46, "BEEF-vdW": -1.94}], "agreement": {"margin": 0.1, "all methods": {"on_each_member's_sign": {"agree": 3, "disagree": 0}, "on_each_pair's_order": {"agree": 3, "disagree": 0}}, "r²SCAN+rVV10 against rev-vdW-DF2": {"on_each_member's_sign": {"agree": 3, "disagree": 0}, "on_each_pair's_order": {"agree": 3, "disagree": 0}, "mean_difference": -0.247, "mean_absolute_difference_as_percent_of_the_mean_size": 9.9, "mean_absolute_difference_in_changes_between_members_as_percent_of_their_mean_size": 21.1}, "optB88-vdW against rev-vdW-DF2": {"on_each_member's_sign": {"agree": 3, "disagree": 0}, "on_each_pair's_order": {"agree": 3, "disagree": 0}, "mean_difference": -0.68, "mean_absolute_difference_as_percent_of_the_mean_size": 27.3, "mean_absolute_difference_in_changes_between_members_as_percent_of_their_mean_size": 16.9}, "BEEF-vdW against rev-vdW-DF2": {"on_each_member's_sign": {"agree": 3, "disagree": 0}, "on_each_pair's_order": {"agree": 3, "disagree": 0}, "mean_difference": 0.783, "mean_absolute_difference_as_percent_of_the_mean_size": 31.5, "mean_absolute_difference_in_changes_between_members_as_percent_of_their_mean_size": 25.4}}}, {"quantity": "the change of work function, in eV", "methods_and_checks": ["Plane-wave PAW DFT in VASP 6.6.1, at 0 K with no vibrations. rev-vdW-DF2 relaxed the structures, and r²SCAN+rVV10, optB88-vdW and BEEF-vdW are single points on those. This slab is thin: in single points with six more planes, two layers bound about 0.05 eV (2 to 5%) more weakly, and their changes of work function were up to 0.1 eV more negative, which is a third of the smaller. These calculations missed our marks against measured monolayers, as their changes of work function are off by 69 to 87%, mostly too negative, and their energies are unchecked. A second, harder search of 55 random layers found a packing over 0.1 eV lower for 3 of them, by up to 0.3 eV (16%). It moved their changes of work function, which depend strongly on the packing, by about 0.14 eV (12%) on average, and by up to 1.6 eV."], "members": [{"member": "R–COOH → RCOO* + ½ H₂", "rev-vdW-DF2": -0.13, "r²SCAN+rVV10": -0.07, "optB88-vdW": -0.12, "BEEF-vdW": 0.08}, {"member": "R–NH₂ → RNH₂*", "rev-vdW-DF2": -2.71, "r²SCAN+rVV10": -2.76, "optB88-vdW": -2.74, "BEEF-vdW": -2.66}, {"member": "R–SH → RS* + ½ H₂", "rev-vdW-DF2": -0.98, "r²SCAN+rVV10": -0.94, "optB88-vdW": -0.97, "BEEF-vdW": -0.8}], "agreement": {"margin": 0.3, "all methods": {"on_each_member's_sign": {"agree": 2, "disagree": 0, "too_close_to_tell": 1}, "on_each_pair's_order": {"agree": 3, "disagree": 0}}, "r²SCAN+rVV10 against rev-vdW-DF2": {"on_each_member's_sign": {"agree": 2, "disagree": 0, "too_close_to_tell": 1}, "on_each_pair's_order": {"agree": 3, "disagree": 0}, "mean_difference": 0.0167, "mean_absolute_difference_as_percent_of_the_mean_size": 3.9, "mean_absolute_difference_in_changes_between_members_as_percent_of_their_mean_size": 4.3}, "optB88-vdW against rev-vdW-DF2": {"on_each_member's_sign": {"agree": 2, "disagree": 0, "too_close_to_tell": 1}, "on_each_pair's_order": {"agree": 3, "disagree": 0}, "mean_difference": -0.00333, "mean_absolute_difference_as_percent_of_the_mean_size": 1.3, "mean_absolute_difference_in_changes_between_members_as_percent_of_their_mean_size": 1.6}, "BEEF-vdW against rev-vdW-DF2": {"on_each_member's_sign": {"agree": 2, "disagree": 0, "too_close_to_tell": 1}, "on_each_pair's_order": {"agree": 3, "disagree": 0}, "mean_difference": 0.147, "mean_absolute_difference_as_percent_of_the_mean_size": 11.5, "mean_absolute_difference_in_changes_between_members_as_percent_of_their_mean_size": 6.2}}}]}